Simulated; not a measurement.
{"material": "Cc Ga₂Se₃(010) on Fm-3m PbSe(110)", "family": "junctions of semiconductors and insulators", "design": {"substrate": "PbSe", "film": "Ga2Se3", "fit": 1}, "method": "One abrupt interface between two stoichiometric slabs in vacuum, at 0 K, with the film strained to the substrate. Indices are on the axes of each space group's standard setting. Each crystal was relaxed beforehand in r²SCAN+rVV10 in VASP. The learned potential PET-MAD ranked its faces and endings, and with D3 chose the arrangement, and but for magnetic metals and some other magnets set the film's thinning and inner displacements and each slab's far face, which DFT holds as they are. r²SCAN+rVV10 in our DFT code (PAW, 480 eV, dipole correction) relaxed up to 6 Å on each side of the interface, and the same atoms of each slab alone, for up to three pairs of endings. The values are those of the pair with the highest work of separation less the cost of its two cuts, which is the potential's less what the bare slabs gain in DFT. Band edges are those of the unstrained bulk crystals in HSE06, plus any spin–orbit shift, lined up by the atoms' potentials in each slab's middle, and followed to the interface along any field there. The spin–orbit shifts of PbSe are HSE06's own, on that build. They're how far the whole zone's edges move, against the mean potential, when the coupling is turned on. The spin–orbit shifts of Ga₂Se₃ are from r²SCAN in VASP.", "check_against_measurements": {"summary": "The valence offsets were compared with published measurements on 103 pairs, whatever face was measured, and the conduction offsets on 40, many of them derived from measured gaps. They were 0.91 and 0.93 eV off (root mean square). Half of the valence offsets were within 0.38 eV, but 19 missed by over 1 eV, and the worst by 3.9 eV. Sorted afterwards, those with a face that is said to be made neutral by a partly filled plane, or with a warning of a field, did no better than predicting no change, and those with a gap of over 6 eV were about 1.2 eV off. The work and the dipole are unchecked. About a fifth of the library was added after this comparison: most of its magnets, ordered alloys and semimetals, every crystal of over 24 atoms, and those with Pr, Nd or a noble gas.", "properties": {"valence offset": {"bar": "missed, with a mean error in a change of 0.92 eV, against a bar of 0.35 and 1.76 for predicting no change", "least_change_taken_as_resolved": "0.95 eV"}, "conduction offset": {"bar": "missed, with a mean error in a change of 0.70 eV, against a bar of 0.35 and 1.42 for predicting no change", "least_change_taken_as_resolved": "0.95 eV"}}}, "known_limit": "Our DFT code often warns that a k-mesh, which is shifted off Γ, lacks the crystal's symmetry. For 107 bulk crystals with that warning, the HSE06 gaps were within 0.1 eV of VASP's. Its effect on the slabs is untested.", "warnings": ["Nothing tests how far the two crystals would react in time, or whether this interface could be grown. Other faces, endings or oxygen contents can give very different values."], "caution": "Some of these results are doubtful; see the notes after them.", "substrate": {"formula": "PbSe", "space_group": "Fm-3m", "lattice_lengths_A": [6.145, 6.145, 6.145], "face": "(110)", "cells_in_the_ending": 1, "outer_planes_before_relaxing": "PbSe, PbSe at 2.2 Å", "on_the_relaxed_bare_face": "each element's outermost atom lies at a depth of 0.0 Å for Se and 0.0 Å for Pb", "hse06_gap_eV": 0.15, "r2scan_rvv10_gap_without_spin_orbit_coupling_eV": 0.57, "spin_orbit_coupling_included": true, "bare_ionisation_energy_eV": 4.62, "bare_electron_affinity_eV": 4.47}, "film": {"formula": "Ga2Se3", "space_group": "Cc", "lattice_lengths_A": [6.68, 11.665, 6.658], "face": "(010)", "cells_in_the_ending": 1, "outer_planes_before_relaxing": "GaSe₂, Ga₂Se₂ at 2.0 Å", "on_the_relaxed_bare_face": "each element's outermost atom lies at a depth of 0.0 Å for Se and 0.6 Å for Ga", "note": "The lattice lengths are the unstrained crystal's, and the bare levels the strained film's.", "hse06_gap_eV": 2.06, "r2scan_rvv10_gap_without_spin_orbit_coupling_eV": 1.6, "spin_orbit_coupling_included": true, "bare_ionisation_energy_eV": 5.76, "bare_electron_affinity_eV": 3.71}, "fit": "2 cells of Ga₂Se₃(010) on 3 of PbSe(110), with [101] along [1-1-2], in 80.1 Å² and 146 atoms; the film is strained by −1.8% and −3.2% in the plane and +1.6% along its normal", "values": {"valence_offset_eV": -0.23, "conduction_offset_eV": 1.68, "work_of_separation_J_per_m2": 0.63, "shortest_distance_across_A": 2.42, "interface_dipole_eV": 0.92, "alignment": "straddling (type I), with the lower conduction edge in PbSe and the higher valence edge in PbSe"}, "standard_errors": {}, "definitions": {"valence_offset_eV": "The film's valence edge less the substrate's.", "conduction_offset_eV": "The film's conduction edge less the substrate's.", "work_of_separation_J_per_m2": "The energy to part the interface into two relaxed slabs, with the film still strained.", "shortest_distance_across_A": "The shortest distance between an atom of the substrate and one of the film.", "interface_dipole_eV": "How far joining raises the film's levels against the substrate's, from where a common vacuum level puts them."}, "search": ["the learned potential PET-MAD, with D3's dispersion, relaxed 32 placings, and has a work of separation of 0.60 J/m² for this one", "PbSe ends, before relaxing and in one cell of its face, in PbSe, PbSe at 2.2 Å", "Ga₂Se₃ ends, before relaxing and in one cell of its face, in GaSe₂, Ga₂Se₂ at 2.0 Å"], "other_endings": [], "bonding": "shortest distance across 2.42 Å (Ga–Se, the film's atom first); contacts within 1.17 times their covalent radii and 0.7 Å of both atoms' shortest: Ga–Se 2.5 per nm² at 2.42–2.46 Å, Se–Pb 2.5 per nm² at 2.93–3.07 Å", "structure": {"cell_A": [[4.345, 6.145, 0.0], [-8.69, 6.145, 0.0], [0.0, 0.0, 60.48]], "symbols": "Pb Se Pb Se Pb Se Pb Se Pb Se Pb Se Pb Se Pb Se Pb Se Pb Se Pb Se Pb Se Pb Se Pb Se Pb Se Pb Se Pb Se Pb Se Pb Se Pb Se Pb Se Pb Se Pb Se Pb Se Pb Se Pb Se Pb Se Pb Se Pb Se Pb Se Pb Se Pb Se Pb Se Se Se Ga Se Ga Ga Se Ga Se Se Se Se Ga Se Ga Ga Se Ga Se Se Se Se Ga Se Ga Ga Se Ga Se Se Se Se Ga Se Ga Ga Se Ga Se Se Se Se Ga Se Ga Ga Se Ga Se Se Se Se Ga Se Ga Ga Se Ga Se Se Se Se Ga Se Ga Ga Se Ga Se Se Se Se Ga Se Ga Ga Se Ga Se Se", "substrate_atoms": 66, "positions_from_the_learned_potential_A": [[-4.34, 6.34, 7.24], [-4.35, 9.13, 7.2], [-2.18, 9.23, 9.15], [-2.17, 6.14, 9.17], [-4.34, 6.17, 11.55], [-4.34, 9.18, 11.56], [-2.17, 9.22, 13.64], [-2.17, 6.14, 13.64], [-4.35, 6.14, 15.81], [-4.35, 9.22, 15.81], [-2.17, 9.22, 17.98], [-2.17, 6.14, 17.98], [-4.35, 6.14, 20.15], [-4.35, 9.22, 20.15], [-2.17, 9.22, 22.33], [-2.17, 6.14, 22.33], [-4.34, 6.11, 24.52], [-4.18, 9.22, 24.52], [-2.24, 9.24, 26.71], [-2.1, 6.17, 26.62], [-4.3, 6.19, 28.69], [-4.75, 9.37, 28.82], [0.0, 0.2, 7.24], [-0.0, 2.99, 7.2], [2.17, 3.08, 9.15], [-6.52, 6.14, 9.17], [0.0, 0.03, 11.55], [0.0, 3.04, 11.56], [2.17, 3.07, 13.64], [-6.52, 6.14, 13.64], [0.0, 0.0, 15.81], [0.0, 3.07, 15.81], [2.17, 3.07, 17.98], [-6.52, 6.14, 17.98], [0.0, 0.0, 20.15], [0.0, 3.07, 20.15], [2.17, 3.07, 22.33], [-6.52, 6.14, 22.33], [0.01, 0.01, 24.48], [-0.06, 3.06, 24.37], [2.06, 3.06, 26.59], [-6.56, 6.12, 26.76], [4.25, 6.21, 29.07], [0.06, 3.04, 28.51], [0.0, 6.34, 7.24], [-0.0, 9.13, 7.2], [-2.18, 3.08, 9.15], [2.17, 6.14, 9.17], [0.0, 6.17, 11.55], [0.0, 9.18, 11.56], [-2.17, 3.07, 13.64], [2.17, 6.14, 13.64], [0.0, 6.14, 15.81], [-4.35, 3.07, 15.81], [-2.17, 3.07, 17.98], [2.17, 6.14, 17.98], [0.0, 6.14, 20.15], [-4.35, 3.07, 20.15], [-2.17, 3.07, 22.33], [2.17, 6.14, 22.33], [-0.04, 6.16, 24.48], [-0.11, 9.22, 24.5], [-2.18, 3.06, 26.8], [2.17, 6.17, 26.97], [-0.04, 5.86, 28.95], [-4.01, 3.3, 29.16], [-6.05, 9.81, 53.28], [0.58, 0.87, 53.11], [-3.54, 5.85, 52.66], [-0.53, 3.74, 51.25], [-0.64, 6.14, 51.14], [-5.08, 9.25, 51.18], [-4.86, 6.83, 50.92], [0.6, 3.11, 49.18], [-5.91, 10.06, 49.13], [0.35, 0.69, 49.11], [-0.74, 3.76, 47.24], [-4.84, 7.02, 47.21], [-0.48, 6.17, 47.18], [-5.95, 9.89, 45.32], [2.58, 6.16, 45.24], [0.41, 3.09, 45.19], [-8.12, 6.82, 45.1], [-2.65, 3.09, 43.24], [-0.49, 3.95, 43.21], [-5.09, 6.83, 43.19], [2.52, 3.76, 41.31], [0.59, 0.87, 41.29], [-3.74, 6.17, 41.26], [-0.52, 3.75, 39.4], [-0.67, 6.16, 39.31], [-5.02, 9.23, 39.26], [-4.86, 6.82, 39.18], [0.61, 3.09, 37.32], [2.76, 3.95, 37.29], [0.34, 0.68, 37.26], [-0.74, 3.74, 35.39], [-4.8, 6.97, 35.4], [-0.49, 6.15, 35.32], [-5.95, 9.84, 33.25], [2.58, 6.09, 33.35], [0.4, 3.07, 33.34], [-8.13, 6.81, 33.25], [-2.8, 3.0, 31.24], [-0.73, 4.12, 31.55], [-5.13, 6.7, 31.43], [-3.87, 3.67, 53.28], [-1.6, 7.01, 53.11], [2.98, 5.85, 52.66], [-2.71, 9.88, 51.25], [-7.16, 6.14, 51.14], [-2.91, 3.1, 51.18], [1.65, 6.83, 50.92], [-1.57, 9.26, 49.18], [-3.74, 3.92, 49.13], [-1.83, 6.83, 49.11], [-2.91, 9.9, 47.24], [1.68, 7.02, 47.21], [-7.0, 6.17, 47.18], [-3.77, 3.75, 45.32], [-3.93, 6.16, 45.24], [-1.76, 9.23, 45.19], [-1.6, 6.82, 45.1], [-4.83, 9.24, 43.24], [-2.67, 10.09, 43.21], [1.43, 6.83, 43.19], [-4.0, 3.76, 41.31], [-1.58, 7.02, 41.29], [2.78, 6.17, 41.26], [-2.69, 9.89, 39.4], [-7.19, 6.16, 39.31], [-2.85, 3.09, 39.26], [1.65, 6.82, 39.18], [-1.57, 9.24, 37.32], [-3.75, 3.95, 37.29], [-1.83, 6.83, 37.26], [-2.96, 9.92, 35.42], [1.69, 6.95, 35.33], [-6.98, 6.19, 35.34], [-3.74, 3.67, 33.43], [-3.92, 6.09, 33.42], [-1.74, 9.25, 33.45], [-1.61, 6.86, 33.27], [-4.68, 9.01, 31.25], [-2.59, 10.02, 31.41], [1.91, 6.75, 31.12]], "relaxed_positions_A": [[-4.34, 6.34, 7.24], [-4.35, 9.13, 7.2], [-2.18, 9.23, 9.15], [-2.17, 6.14, 9.17], [-4.34, 6.17, 11.55], [-4.34, 9.18, 11.56], [-2.17, 9.22, 13.64], [-2.17, 6.14, 13.64], [-4.35, 6.14, 15.81], [-4.35, 9.22, 15.81], [-2.17, 9.22, 17.98], [-2.17, 6.14, 17.98], [-4.35, 6.14, 20.15], [-4.35, 9.22, 20.15], [-2.17, 9.22, 22.33], [-2.17, 6.14, 22.33], [-4.35, 6.1, 24.51], [-4.19, 9.24, 24.51], [-2.24, 9.23, 26.68], [-2.09, 6.19, 26.6], [-4.3, 6.19, 28.66], [-4.75, 9.38, 28.8], [0.0, 0.2, 7.24], [-0.0, 2.99, 7.2], [2.17, 3.08, 9.15], [-6.52, 6.14, 9.17], [0.0, 0.03, 11.55], [0.0, 3.04, 11.56], [2.17, 3.07, 13.64], [-6.52, 6.14, 13.64], [0.0, 0.0, 15.81], [0.0, 3.07, 15.81], [2.17, 3.07, 17.98], [-6.52, 6.14, 17.98], [0.0, 0.0, 20.15], [0.0, 3.07, 20.15], [2.17, 3.07, 22.33], [-6.52, 6.14, 22.33], [0.01, 0.01, 24.48], [-0.05, 3.08, 24.37], [2.06, 3.05, 26.57], [-6.57, 6.12, 26.76], [4.24, 6.21, 29.07], [0.06, 3.02, 28.5], [0.0, 6.34, 7.24], [-0.0, 9.13, 7.2], [-2.18, 3.08, 9.15], [2.17, 6.14, 9.17], [0.0, 6.17, 11.55], [0.0, 9.18, 11.56], [-2.17, 3.07, 13.64], [2.17, 6.14, 13.64], [0.0, 6.14, 15.81], [-4.35, 3.07, 15.81], [-2.17, 3.07, 17.98], [2.17, 6.14, 17.98], [0.0, 6.14, 20.15], [-4.35, 3.07, 20.15], [-2.17, 3.07, 22.33], [2.17, 6.14, 22.33], [-0.04, 6.15, 24.46], [-0.1, 9.24, 24.5], [-2.19, 3.04, 26.8], [2.16, 6.17, 26.97], [-0.06, 5.85, 28.91], [-4.01, 3.3, 29.15], [-6.05, 9.81, 53.27], [0.57, 0.87, 53.11], [-3.54, 5.85, 52.66], [-0.53, 3.74, 51.25], [-0.64, 6.14, 51.13], [-5.08, 9.25, 51.17], [-4.86, 6.83, 50.91], [0.6, 3.11, 49.18], [-5.91, 10.06, 49.13], [0.35, 0.69, 49.11], [-0.74, 3.76, 47.23], [-4.84, 7.02, 47.21], [-0.48, 6.17, 47.18], [-5.95, 9.89, 45.32], [2.58, 6.16, 45.23], [0.41, 3.09, 45.19], [-8.12, 6.82, 45.1], [-2.65, 3.09, 43.24], [-0.49, 3.95, 43.21], [-5.09, 6.83, 43.19], [2.52, 3.76, 41.31], [0.59, 0.87, 41.28], [-3.74, 6.17, 41.26], [-0.52, 3.75, 39.39], [-0.68, 6.16, 39.31], [-5.02, 9.23, 39.26], [-4.86, 6.82, 39.18], [0.61, 3.09, 37.31], [2.76, 3.95, 37.29], [0.34, 0.68, 37.26], [-0.74, 3.73, 35.39], [-4.8, 6.98, 35.39], [-0.49, 6.15, 35.32], [-5.95, 9.83, 33.23], [2.58, 6.09, 33.33], [0.41, 3.07, 33.33], [-8.13, 6.81, 33.25], [-2.79, 2.99, 31.22], [-0.72, 4.11, 31.54], [-5.13, 6.69, 31.42], [-3.87, 3.67, 53.27], [-1.6, 7.01, 53.11], [2.98, 5.85, 52.66], [-2.71, 9.88, 51.25], [-7.16, 6.14, 51.13], [-2.91, 3.1, 51.17], [1.65, 6.83, 50.91], [-1.57, 9.26, 49.18], [-3.74, 3.92, 49.13], [-1.83, 6.83, 49.11], [-2.91, 9.9, 47.23], [1.68, 7.02, 47.21], [-7.0, 6.17, 47.18], [-3.77, 3.75, 45.32], [-3.93, 6.16, 45.23], [-1.76, 9.23, 45.19], [-1.6, 6.82, 45.1], [-4.83, 9.24, 43.24], [-2.67, 10.09, 43.21], [1.43, 6.83, 43.19], [-4.0, 3.76, 41.31], [-1.58, 7.02, 41.28], [2.78, 6.17, 41.26], [-2.69, 9.89, 39.39], [-7.19, 6.16, 39.31], [-2.85, 3.09, 39.26], [1.65, 6.82, 39.18], [-1.57, 9.24, 37.31], [-3.75, 3.95, 37.29], [-1.83, 6.83, 37.26], [-2.96, 9.92, 35.42], [1.69, 6.96, 35.31], [-6.98, 6.19, 35.34], [-3.74, 3.66, 33.42], [-3.92, 6.08, 33.41], [-1.74, 9.25, 33.44], [-1.61, 6.86, 33.27], [-4.68, 9.0, 31.22], [-2.6, 10.03, 31.4], [1.89, 6.74, 31.11]], "largest_force_eV_per_A": 0.022}, "notes_on_the_results": {"warnings": ["Spin–orbit coupling may close or invert PbSe's gap, so its edges may be out by a few tenths of an eV.", "The comparison with measurements had no search of the whole zone, and took every spin–orbit shift from r²SCAN, so it doesn't test how the edges of PbSe are found here."]}, "run_times": ["structure search with the learned potential PET-MAD and D3 (146 atoms): 212 s on 16 vCPUs (AMD EPYC).", "r²SCAN+rVV10 potentials and edges of a bulk crystal in our DFT code, 2 runs (2 to 10 atoms): 4 to 39 s each on 16 vCPUs (AMD EPYC).", "HSE06 band edges of a bulk crystal in our DFT code, 2 runs (2 to 10 atoms): 6 to 19 s each on 16 vCPUs (AMD EPYC).", "r²SCAN+rVV10 relaxation of a slab in our DFT code, 3 runs (66 to 146 atoms): 47 to 274 s each on 16 vCPUs (AMD EPYC, Intel Xeon).", "r²SCAN+rVV10 single point of a slab in our DFT code, 3 runs (66 to 146 atoms): 43 to 324 s each on 16 vCPUs (AMD EPYC, Intel Xeon).", "HSE06 band edges of PbSe, at listed points and over the zone, in our DFT code (2 atoms): 9 s on 16 vCPUs (Intel Xeon).", "HSE06 band edges of PbSe over the zone, without and with spin–orbit coupling, each started from r²SCAN, in our DFT code (2 atoms): 41 s on 16 vCPUs (Intel Xeon).", "HSE06 band edges of Ga₂Se₃, at listed points and over the zone, in our DFT code (10 atoms): 22 s on 16 vCPUs (AMD EPYC)."]}